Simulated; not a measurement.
{"formula": "PdGe2", "space_group": "Fm-3m", "property": "Bader charges", "method": {"name": "r²SCAN, with Bader's analysis of the density", "program": "our DFT code", "known_error": "In our tests on over 100 crystals, our DFT code's and VASP's mean charges of an element differed by 0.01 e in the median, and by about 0.3 e at most, in perchlorates, where our DFT code's match a calculation with all the electrons."}, "notes": ["A Bader charge is not an oxidation state: in a salt it's usually smaller, and in an alloy it also counts how the atoms share the space.", "Our own script averages the atoms' charges, and gives any maximum of the density on a bond between two like atoms of a non-metal or metalloid to those atoms.", "Electrons between the atoms, as in an electride, count as an atom's unless the density has a maximum there."], "caution": "The crystal's structure or ground state is in some doubt; see the notes after the results.", "values": {"mean_charges_e": {"Pd": -0.6, "Ge": 0.3}, "mean_basin_volumes_Å3": {"Pd": 18.5, "Ge": 17.9}}, "structure": {"cell": {"a": 6.012}, "sites": [["Pd", "4a", 0, 0, 0], ["Ge", "8c", 0.25, 0.25, 0.25]], "relaxed_in": "r²SCAN", "starting_structure": "a guess, made by putting other elements into a known structure and scaling its cell"}, "ground_state": {"method": "r²SCAN", "program": "our DFT code", "energy_above_hull_meV_per_atom": 150, "magnetic_order": "none"}, "notes_on_the_results": {"notes": ["The remaining notes are on the crystal's structure and ground state.", "Another structure of this formula, one built by analogy with a form of PtGe₂, in space group Pnnm, lies 45 meV per atom below the crystal."]}, "run_times": {"this_property": ["Our DFT code, r²SCAN single point with Bader charges (3 atoms, 16×16×16 k-mesh): 6 s on 4 vCPUs (AMD EPYC)."]}}